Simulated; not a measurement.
{"formula": "TaRhB3", "space_group": "Cmcm", "property": "orbital make-up of the electronic states", "method": {"name": "r²SCAN, with Löwdin's projections of the states", "program": "our DFT code", "known_error": "In our tests on 61 crystals, our DFT code and VASP agreed within 0.05 eV on a centre and 1 point on a share nine times in ten, but another choice of orbitals often changes a share by 10 to 60% of itself, and typically moves a centre by 0.1 eV, or by 0.3 for an early metal's d and 0.7 for a metal's p."}, "notes": ["Our DFT code projects the states on free atoms' orbitals, made orthogonal by Löwdin's method, and our own script averages over energy, so counts and shares are approximate.", "A shell's centre is the mean energy of the middle 80% of its filled states, over all its element's atoms, and its marks are the means around their 10% and 90% points. Its count includes its share of the bonds, so a formally empty shell has one too.", "Energies are from the Fermi level, and states are counted down to −12 eV, or −17 for Ta 5d and B 2p. A shell may have gaps between its marks, so its centre is a mean and needn't be a level. Weight in a distant band can pull a mark far out, and the centre too.", "Densities of states are of both spins, and are converged to about 5%, except beside narrow peaks and in dips. Those at the Fermi level are averaged over about 0.1 eV, so beside a steep edge they take in its tail.", "The rest of the states lies in shells that aren't named, such as most elements' outer s, or in no orbital, as between the atoms. Most metals' empty p shells aren't projected on, so their neighbours' counts and shares take in part of that weight.", "These states are calculated without spin–orbit coupling, which would split Ta 5d."], "values": {"filled_shells": {"Ta 5d": {"electrons_per_atom": 3.9, "centre_eV": -4.9, "lower_mark_eV": -10.5, "upper_mark_eV": -1.1}, "Rh 4d": {"electrons_per_atom": 8.1, "centre_eV": -3.85, "lower_mark_eV": -7.0, "upper_mark_eV": -1.2}, "B 2p": {"electrons_per_atom": 2.5, "centre_eV": -6.35, "lower_mark_eV": -10.9, "upper_mark_eV": -2.8}}, "states_at_the_fermi_level_per_eV_per_atom": 0.2, "mean_states_per_eV_per_atom_in_ranges_from_the_fermi_level": {"−1.5 to 0 eV": 0.29, "−0.3 to 0 eV": 0.2, "0 to 0.3 eV": 0.23, "0 to 1.5 eV": 0.3}, "shares_at_the_fermi_level_percent": {"Ta 5d": 41, "Rh 4d": 33, "B 2p": 22, "the rest": 4}, "states_at_the_fermi_level_per_eV_per_atom_of_its_element": {"Ta 5d": 0.42, "Rh 4d": 0.34, "B 2p": 0.074}}, "structure": {"cell": {"a": 3.283, "b": 18.29, "c": 3.118}, "sites": [["Ta", "4c", 0, 0.0733, 0.25], ["Rh", "4c", 0, 0.7968, 0.25], ["B", "4c", 0, 0.3764, 0.25], ["B", "4c", 0, 0.4753, 0.25], ["B", "4c", 0, 0.6766, 0.25]], "relaxed_in": "r²SCAN", "starting_structure": "a guess, made by putting other elements into a known structure and scaling its cell"}, "ground_state": {"method": "r²SCAN", "program": "our DFT code", "energy_above_hull_meV_per_atom": 19, "magnetic_order": "none"}, "notes_on_the_results": {"notes": ["Within 1.5 eV of the Fermi level the density of states, per eV and atom and averaged over about 0.1 eV, is highest (0.51) at −1.10 eV. It stays above half of that from −2.68 to −0.88 eV, which reaches beyond those 1.5 eV. Within 1.5 eV of the Fermi level it is lowest (0.20) at −0.45 eV."]}, "run_times": {"this_property": ["Our DFT code, r²SCAN single point with density of states (10 atoms, 11×11×11 k-mesh, 8,400-point k-mesh for the density of states): 42 s on 16 vCPUs (AMD EPYC)."]}}